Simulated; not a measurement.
{"formula": "Ra2CdB6O12", "space_group": "R-3", "property": "effective masses", "method": {"name": "r²SCAN without spin–orbit coupling or phonons, as the bare bands' conductivity masses, averaged over each edge's carriers at 300 K", "program": "The DFT code and BoltzTraP2 26.3.1"}, "notes": ["A carrier's mass is the harmonic mean over directions.", "The distance to the next band is the least at one k-point, among the states within 0.1 eV of the edge.", "Spin–orbit coupling on its heavy atoms can change the masses markedly.", "Coordinates of k are in the reciprocal axes of the conventional cell.", "The remaining notes are on the crystal's structure and ground state.", "Nearly all the compounds of Ra from which the hull is built are copies of like elements' compounds, so a missing competing phase is likelier than usual.", "The gap in r²SCAN is typically 20 to 30% too narrow, by our tests."], "caution": "Some of these results are doubtful; see the notes after them.", "values": {"electron_mass_mₑ": 0.5, "electron_masses_by_direction_mₑ": {"in the ab plane": 0.56, "along c": 0.4}, "electron_density_of_states_mass_mₑ": 0.49, "effective_density_of_conduction_states_at_300_K_per_cm3": 8.7e+18, "conduction_bottom_at": "Γ", "distance_to_the_next_conduction_band_eV": 2.0, "hole_mass_mₑ": 3.3, "hole_masses_by_direction_mₑ": {"in the ab plane": 2.5, "along c": 10}, "hole_density_of_states_mass_mₑ": 9.9, "effective_density_of_valence_states_at_300_K_per_cm3": 7.8e+20, "valence_top_at": "near k = (0.11, 0.44, 0.67)", "distance_to_the_next_valence_band_eV": 0.05}, "structure": {"cell": {"a": 7.268, "c": 17.393}, "sites": [["Ra", "6c", 0, 0, 0.2121], ["Cd", "3a", 0, 0, 0], ["B", "18f", 0.0511, 0.2172, 0.5868], ["O", "18f", 0.009, 0.7578, 0.0845], ["O", "18f", 0.0484, 0.2089, 0.4113]], "relaxed_in": "r²SCAN", "starting_structure": "a guess, made by putting other elements into another crystal's structure, with its cell estimated from like compounds, by learned potentials and a fit to DFT's volumes"}, "ground_state": {"method": "r²SCAN", "program": "dft", "energy_above_hull_meV_per_atom": 0, "magnetic_order": "none"}, "notes_on_the_results": {"notes": ["HSE06 puts the valence top at zone-boundary point k = (0, 0.5, 1), so the holes' masses may differ from these."], "on_the_method": {"known_error": "We have no test on bands as narrow as its holes', whose masses depend strongly on the functional, and whose real carriers often hop as small polarons, while in our tests the electrons' masses of 12 semiconductors were 8% off HSE06's."}}, "run_times": {"this_property": ["r²SCAN single point with band energies, 6 runs (21 atoms, 50 k-points): from 5 s (bands at 40 k-points) to 45 s (bands at 320 k-points) on 16 vCPUs, summing to 2.1 min.", "r²SCAN single point with band energies (21 atoms, 50 k-points, bands at 1 k-point): 20 s on 4 vCPUs (Intel Xeon).", "BoltzTraP2, band interpolation and Boltzmann transport (21 atoms, 4 bands, 622 irreducible k-points): 29 s on 4 vCPUs (AMD EPYC).", "Together these used 38 vCPU-minutes."]}}